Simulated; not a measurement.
{"material": "Pnma LaInO₃(100) on Cmc2₁ HfGeTe₄(010)", "family": "junctions of semiconductors and insulators", "design": {"substrate": "HfGeTe4", "film": "LaInO3", "fit": 1}, "method": "One abrupt interface between two stoichiometric slabs in vacuum, at 0 K, with the film strained to the substrate. Indices are on the axes of each space group's standard setting. Each crystal was relaxed beforehand in r²SCAN+rVV10 in VASP. The learned potential PET-MAD ranked its faces and endings, and with D3 chose the arrangement, and but for magnetic metals and some other magnets set the film's thinning and inner displacements and each slab's far face, which DFT holds as they are. r²SCAN+rVV10 in our DFT code (PAW, 480 eV, dipole correction) relaxed up to 6 Å on each side of the interface, and the same atoms of each slab alone, for up to three pairs of endings. The values are those of the pair with the highest work of separation less the cost of its two cuts, which is the potential's less what the bare slabs gain in DFT. Band edges are those of the unstrained bulk crystals in HSE06, plus any spin–orbit shift from r²SCAN in VASP, lined up by the atoms' potentials in each slab's middle, and followed to the interface along any field there.", "check_against_measurements": {"summary": "The valence offsets were compared with published measurements on 103 pairs, whatever face was measured, and the conduction offsets on 40, many of them derived from measured gaps. They were 0.91 and 0.93 eV off (root mean square). Half of the valence offsets were within 0.38 eV, but 19 missed by over 1 eV, and the worst by 3.9 eV. Sorted afterwards, those with a face that is said to be made neutral by a partly filled plane, or with a warning of a field, did no better than predicting no change, and those with a gap of over 6 eV were about 1.2 eV off. The work and the dipole are unchecked. About a fifth of the library was added after this comparison: most of its magnets, ordered alloys and semimetals, every crystal of over 24 atoms, and those with Pr, Nd or a noble gas.", "properties": {"valence offset": {"bar": "missed, with a mean error in a change of 0.92 eV, against a bar of 0.35 and 1.76 for predicting no change", "least_change_taken_as_resolved": "0.95 eV"}, "conduction offset": {"bar": "missed, with a mean error in a change of 0.70 eV, against a bar of 0.35 and 1.42 for predicting no change", "least_change_taken_as_resolved": "0.95 eV"}}}, "known_limit": "Our DFT code often warns that a k-mesh, which is shifted off Γ, lacks the crystal's symmetry. For 107 bulk crystals with that warning, the HSE06 gaps were within 0.1 eV of VASP's. Its effect on the slabs is untested.", "warnings": ["Spin–orbit coupling may close or invert HfGeTe₄'s gap, which these edges don't allow for, so they may be out by a few tenths of an eV.", "Nothing tests how far the two crystals would react in time, or whether this interface could be grown. Other faces, endings or oxygen contents can give very different values."], "substrate": {"formula": "HfGeTe4", "space_group": "Cmc2_1", "lattice_lengths_A": [3.98, 16.195, 11.036], "face": "(010)", "cells_in_the_ending": 1, "outer_planes_before_relaxing": "Te, Te at 1.3 Å, Te at 1.6 Å, Hf at 2.2 Å", "on_the_relaxed_bare_face": "each element's outermost atom lies at a depth of 0.0 Å for Te, 2.1 Å for Hf and 3.3 Å for Ge", "hse06_gap_eV": 0.65, "r2scan_rvv10_gap_without_spin_orbit_coupling_eV": 0.48, "spin_orbit_coupling_included": true, "bare_ionisation_energy_eV": 4.66, "bare_electron_affinity_eV": 4.01}, "film": {"formula": "LaInO3", "space_group": "Pnma", "lattice_lengths_A": [5.941, 8.227, 5.723], "face": "(100)", "cells_in_the_ending": 1, "outer_planes_before_relaxing": "O₂, LaO at 0.9 Å, In₂O at 1.3 Å, La at 1.5 Å", "on_the_relaxed_bare_face": "each element's outermost atom lies at a depth of 0.0 Å for O, 0.5 Å for La and 1.0 Å for In", "note": "The lattice lengths are the unstrained crystal's, and the bare levels the strained film's.", "hse06_gap_eV": 4.35, "r2scan_rvv10_gap_without_spin_orbit_coupling_eV": 3.51, "spin_orbit_coupling_included": true, "bare_ionisation_energy_eV": 6.92, "bare_electron_affinity_eV": 2.57}, "fit": "2 cells of LaInO₃(100) on 2 of HfGeTe₄(010), with [010] along [100], in 87.8 Å² and 212 atoms; the film is strained by −3.2% and −3.6% in the plane and +3.6% along its normal", "values": {"valence_offset_eV": -2.28, "conduction_offset_eV": 1.42, "work_of_separation_J_per_m2": 0.4, "shortest_distance_across_A": 2.74, "interface_dipole_eV": -0.02, "alignment": "straddling (type I), with the lower conduction edge in HfGeTe₄ and the higher valence edge in HfGeTe₄"}, "standard_errors": {}, "definitions": {"valence_offset_eV": "The film's valence edge less the substrate's.", "conduction_offset_eV": "The film's conduction edge less the substrate's.", "work_of_separation_J_per_m2": "The energy to part the interface into two relaxed slabs, with the film still strained.", "shortest_distance_across_A": "The shortest distance between an atom of the substrate and one of the film.", "interface_dipole_eV": "How far joining raises the film's levels against the substrate's, from where a common vacuum level puts them."}, "search": ["the learned potential PET-MAD, with D3's dispersion, relaxed 32 placings, and has a work of separation of 0.47 J/m² for this one", "HfGeTe₄ ends, before relaxing and in one cell of its face, in Te, Te at 1.3 Å, Te at 1.6 Å, Hf at 2.2 Å", "LaInO₃ ends, before relaxing and in one cell of its face, in O₂, LaO at 0.9 Å, In₂O at 1.3 Å, La at 1.5 Å"], "other_endings": [], "bonding": "shortest distance across 2.74 Å (O–Te, the film's atom first); contacts within 1.17 times their covalent radii and 0.7 Å of both atoms' shortest: In–Te 2.3 per nm² at 3.00 Å, La–Te 1.1 per nm² at 3.87 Å", "structure": {"cell_A": [[7.961, 0.0, 0.0], [0.0, 11.036, 0.0], [0.0, 0.0, 60.48]], "symbols": "Te Te Te Hf Te Ge Ge Te Hf Te Te Te Te Te Te Hf Te Ge Ge Te Hf Te Te Te Te Te Te Hf Te Ge Ge Te Hf Te Te Te Te Te Te Hf Te Ge Ge Te Hf Te Te Te Te Te Te Hf Te Ge Ge Te Hf Te Te Te Te Te Te Hf Te Ge Ge Te Hf Te Te Te O O La O In In O La O O O O La O In In O La O O O O La O In In O La O O O O La O In In O La O O O O La O In In O La O O O O La O In In O La O O O O La O In In O La O O O O La O In In O La O O O O La O In In O La O O O O La O In In O La O O O O La O In In O La O O O O La O In In O La O O O O La O In In O La O O O O La O In In O La O O", "substrate_atoms": 72, "positions_from_the_learned_potential_A": [[3.98, 10.69, 7.38], [3.98, 2.1, 8.62], [1.98, 8.02, 8.96], [1.99, 0.03, 9.5], [1.99, 4.68, 10.63], [3.98, 7.64, 10.73], [1.99, 2.11, 11.41], [3.98, 10.21, 11.51], [0.0, 5.53, 12.63], [0.0, 2.52, 13.15], [1.99, 7.59, 13.46], [1.99, 5.19, 14.8], [1.99, 10.71, 15.41], [1.99, 2.07, 16.75], [3.98, 8.04, 17.06], [3.98, 0.01, 17.58], [0.0, 4.68, 18.73], [1.99, 7.61, 18.8], [3.98, 2.09, 19.51], [1.99, 10.2, 19.58], [1.99, 5.53, 20.73], [1.99, 2.52, 21.25], [0.0, 7.59, 21.56], [3.98, 5.19, 22.89], [3.98, 10.71, 23.51], [3.98, 2.07, 24.85], [1.99, 8.04, 25.15], [1.99, 0.0, 25.67], [1.98, 4.65, 26.8], [3.98, 7.62, 26.88], [1.95, 2.08, 27.62], [3.98, 10.19, 27.67], [0.0, 5.55, 28.78], [7.96, 2.51, 29.4], [2.02, 7.63, 29.58], [2.01, 5.21, 30.89], [0.0, 10.69, 7.38], [0.0, 2.1, 8.62], [5.96, 8.02, 8.96], [5.97, 0.03, 9.5], [5.97, 4.68, 10.63], [7.96, 7.64, 10.73], [5.97, 2.11, 11.41], [7.96, 10.21, 11.51], [3.98, 5.53, 12.63], [3.98, 2.52, 13.15], [5.97, 7.59, 13.46], [5.97, 5.19, 14.8], [5.97, 10.71, 15.41], [5.97, 2.07, 16.75], [7.96, 8.04, 17.06], [7.96, 0.01, 17.58], [3.98, 4.68, 18.73], [5.97, 7.61, 18.8], [7.96, 2.09, 19.51], [5.97, 10.2, 19.58], [5.97, 5.53, 20.73], [5.97, 2.52, 21.25], [3.98, 7.59, 21.56], [7.96, 5.19, 22.89], [7.96, 10.71, 23.51], [7.96, 2.07, 24.85], [5.97, 8.04, 25.15], [5.97, 0.0, 25.67], [5.98, 4.65, 26.8], [0.0, 7.63, 26.89], [6.0, 2.08, 27.61], [7.96, 10.2, 27.68], [3.98, 5.54, 28.74], [3.98, 2.49, 29.37], [5.96, 7.63, 29.58], [5.96, 5.21, 30.89], [5.82, 1.27, 53.1], [2.14, 1.27, 53.1], [0.0, 2.08, 52.57], [3.98, 4.25, 52.57], [2.1, 4.96, 52.1], [5.87, 4.96, 52.11], [0.0, 10.76, 52.14], [3.99, 2.05, 51.91], [6.45, 3.19, 51.0], [1.52, 3.19, 51.0], [5.57, 0.35, 50.21], [2.4, 0.35, 50.21], [0.0, 4.75, 49.55], [3.98, 2.76, 49.46], [2.01, 2.14, 49.12], [5.96, 2.14, 49.12], [0.01, 1.52, 48.86], [3.99, 10.51, 48.66], [6.43, 3.86, 47.91], [1.54, 3.86, 47.91], [5.52, 1.1, 47.22], [2.45, 1.1, 47.22], [0.01, 2.24, 46.43], [3.99, 4.27, 46.32], [2.0, 4.89, 46.03], [5.98, 4.89, 46.03], [0.0, 11.03, 45.74], [3.98, 2.02, 45.63], [6.43, 3.16, 44.83], [1.55, 3.16, 44.83], [5.52, 0.41, 44.15], [2.46, 0.4, 44.15], [0.0, 4.78, 43.35], [3.98, 2.76, 43.25], [2.0, 2.13, 42.95], [5.98, 2.13, 42.95], [0.01, 1.51, 42.66], [3.99, 10.52, 42.56], [6.43, 3.86, 41.76], [1.54, 3.86, 41.76], [5.52, 1.1, 41.07], [2.45, 1.1, 41.07], [0.01, 2.24, 40.28], [3.99, 4.27, 40.17], [2.0, 4.89, 39.88], [5.98, 4.89, 39.88], [0.0, 11.03, 39.59], [3.98, 2.02, 39.48], [6.43, 3.16, 38.68], [1.55, 3.16, 38.68], [5.51, 0.41, 38.01], [2.45, 0.41, 38.01], [0.0, 4.82, 37.25], [3.98, 2.71, 37.08], [1.97, 2.11, 36.78], [5.99, 2.11, 36.78], [0.0, 1.47, 36.42], [3.98, 10.58, 36.34], [6.38, 3.92, 35.75], [1.58, 3.92, 35.75], [5.5, 1.12, 34.87], [2.47, 1.12, 34.87], [0.0, 2.27, 33.98], [3.98, 4.31, 34.02], [1.95, 4.84, 33.88], [6.02, 4.84, 33.88], [0.0, 0.07, 33.32], [3.98, 2.12, 33.21], [6.14, 3.05, 32.74], [1.83, 3.04, 32.74], [5.82, 6.79, 53.1], [2.14, 6.79, 53.1], [0.0, 7.59, 52.57], [3.98, 9.77, 52.57], [2.1, 10.47, 52.1], [5.87, 10.47, 52.11], [0.0, 5.24, 52.14], [3.99, 7.57, 51.91], [6.45, 8.7, 51.0], [1.52, 8.71, 51.0], [5.57, 5.87, 50.21], [2.4, 5.87, 50.21], [0.0, 10.27, 49.55], [3.98, 8.28, 49.46], [2.01, 7.66, 49.12], [5.96, 7.66, 49.12], [0.01, 7.04, 48.86], [3.99, 4.99, 48.66], [6.43, 9.38, 47.91], [1.54, 9.38, 47.91], [5.52, 6.62, 47.22], [2.45, 6.62, 47.22], [0.01, 7.76, 46.43], [3.99, 9.78, 46.32], [2.0, 10.41, 46.03], [5.98, 10.41, 46.03], [0.0, 5.51, 45.74], [3.98, 7.54, 45.63], [6.43, 8.68, 44.83], [1.55, 8.68, 44.83], [5.52, 5.92, 44.15], [2.46, 5.92, 44.15], [0.0, 10.3, 43.35], [3.98, 8.27, 43.25], [2.0, 7.65, 42.95], [5.98, 7.65, 42.95], [0.01, 7.02, 42.66], [3.99, 5.0, 42.56], [6.43, 9.38, 41.76], [1.54, 9.38, 41.76], [5.52, 6.62, 41.07], [2.45, 6.62, 41.07], [0.01, 7.76, 40.28], [3.99, 9.78, 40.17], [2.0, 10.41, 39.88], [5.98, 10.41, 39.88], [0.0, 5.51, 39.59], [3.98, 7.54, 39.48], [6.43, 8.68, 38.68], [1.55, 8.68, 38.68], [5.52, 5.95, 38.02], [2.45, 5.95, 38.02], [0.01, 10.29, 37.25], [3.98, 8.32, 37.09], [2.01, 7.66, 36.77], [5.96, 7.66, 36.77], [0.0, 7.07, 36.47], [3.98, 4.99, 36.43], [6.36, 9.46, 35.71], [1.61, 9.46, 35.71], [5.44, 6.63, 34.91], [2.53, 6.63, 34.9], [0.0, 7.71, 34.03], [3.98, 10.09, 33.69], [1.88, 10.37, 33.8], [6.09, 10.37, 33.81], [0.0, 5.46, 33.61], [3.98, 7.72, 33.2], [6.16, 8.54, 32.84], [1.81, 8.54, 32.84]], "relaxed_positions_A": [[3.98, 10.69, 7.38], [3.98, 2.1, 8.62], [1.98, 8.02, 8.96], [1.99, 0.03, 9.5], [1.99, 4.68, 10.63], [3.98, 7.64, 10.73], [1.99, 2.11, 11.41], [3.98, 10.21, 11.51], [0.0, 5.53, 12.63], [0.0, 2.52, 13.15], [1.99, 7.59, 13.46], [1.99, 5.19, 14.8], [1.99, 10.71, 15.41], [1.99, 2.07, 16.75], [3.98, 8.04, 17.06], [3.98, 0.01, 17.58], [0.0, 4.68, 18.73], [1.99, 7.61, 18.8], [3.98, 2.09, 19.51], [1.99, 10.2, 19.58], [1.99, 5.53, 20.73], [1.99, 2.52, 21.25], [0.0, 7.59, 21.56], [3.98, 5.19, 22.89], [3.98, 10.71, 23.51], [3.98, 2.07, 24.85], [1.99, 8.04, 25.15], [1.99, 0.0, 25.68], [1.98, 4.64, 26.84], [3.98, 7.6, 26.9], [1.96, 2.07, 27.65], [3.98, 10.19, 27.67], [0.0, 5.53, 28.82], [7.96, 2.49, 29.44], [2.0, 7.6, 29.58], [2.0, 5.19, 30.95], [0.0, 10.69, 7.38], [0.0, 2.1, 8.62], [5.96, 8.02, 8.96], [5.97, 0.03, 9.5], [5.97, 4.68, 10.63], [7.96, 7.64, 10.73], [5.97, 2.11, 11.41], [7.96, 10.21, 11.51], [3.98, 5.53, 12.63], [3.98, 2.52, 13.15], [5.97, 7.59, 13.46], [5.97, 5.19, 14.8], [5.97, 10.71, 15.41], [5.97, 2.07, 16.75], [7.96, 8.04, 17.06], [7.96, 0.01, 17.58], [3.98, 4.68, 18.73], [5.97, 7.61, 18.8], [7.96, 2.09, 19.51], [5.97, 10.2, 19.58], [5.97, 5.53, 20.73], [5.97, 2.52, 21.25], [3.98, 7.59, 21.56], [7.96, 5.19, 22.89], [7.96, 10.71, 23.51], [7.96, 2.07, 24.85], [5.97, 8.04, 25.15], [5.97, 0.0, 25.68], [5.98, 4.64, 26.84], [-0.0, 7.6, 26.9], [6.0, 2.07, 27.65], [7.96, 10.19, 27.67], [3.98, 5.54, 28.79], [3.98, 2.49, 29.4], [5.96, 7.6, 29.58], [5.96, 5.19, 30.95], [5.82, 1.28, 53.13], [2.14, 1.29, 53.12], [0.0, 2.09, 52.6], [3.98, 4.26, 52.6], [2.1, 4.97, 52.13], [5.87, 4.97, 52.13], [0.0, 10.77, 52.16], [3.98, 2.06, 51.94], [6.44, 3.2, 51.03], [1.52, 3.2, 51.02], [5.57, 0.36, 50.24], [2.39, 0.36, 50.23], [0.0, 4.76, 49.57], [3.98, 2.78, 49.48], [2.0, 2.16, 49.15], [5.96, 2.16, 49.15], [0.0, 1.53, 48.89], [3.98, 10.52, 48.69], [6.43, 3.87, 47.94], [1.54, 3.88, 47.94], [5.52, 1.12, 47.25], [2.45, 1.11, 47.25], [0.01, 2.25, 46.46], [3.99, 4.28, 46.35], [1.99, 4.9, 46.06], [5.97, 4.9, 46.06], [-0.0, 11.05, 45.76], [3.98, 2.04, 45.66], [6.43, 3.17, 44.86], [1.54, 3.18, 44.86], [5.52, 0.42, 44.18], [2.45, 0.41, 44.18], [0.0, 4.79, 43.38], [3.98, 2.77, 43.27], [1.99, 2.14, 42.98], [5.97, 2.15, 42.98], [0.01, 1.52, 42.69], [3.99, 10.53, 42.58], [6.43, 3.87, 41.79], [1.54, 3.88, 41.79], [5.52, 1.12, 41.1], [2.45, 1.11, 41.1], [0.01, 2.25, 40.3], [3.99, 4.28, 40.2], [1.99, 4.9, 39.91], [5.97, 4.9, 39.91], [-0.0, 11.05, 39.61], [3.98, 2.04, 39.5], [6.43, 3.17, 38.71], [1.54, 3.18, 38.71], [5.52, 0.41, 38.02], [2.45, 0.41, 38.02], [0.0, 4.84, 37.27], [3.98, 2.71, 37.08], [1.97, 2.12, 36.81], [6.0, 2.12, 36.82], [0.0, 1.47, 36.43], [3.98, 10.6, 36.37], [6.4, 3.91, 35.76], [1.56, 3.91, 35.76], [5.53, 1.15, 34.87], [2.44, 1.15, 34.87], [0.0, 2.28, 34.01], [3.98, 4.33, 34.05], [1.95, 4.86, 33.93], [6.02, 4.86, 33.93], [0.0, 0.09, 33.31], [3.98, 2.12, 33.25], [6.13, 3.09, 32.71], [1.84, 3.09, 32.71], [5.82, 6.8, 53.13], [2.14, 6.8, 53.12], [0.0, 7.61, 52.6], [3.98, 9.78, 52.6], [2.1, 10.49, 52.13], [5.87, 10.49, 52.13], [0.0, 5.25, 52.16], [3.98, 7.58, 51.94], [6.44, 8.72, 51.03], [1.52, 8.72, 51.02], [5.57, 5.88, 50.24], [2.39, 5.88, 50.23], [0.0, 10.28, 49.57], [3.98, 8.3, 49.48], [2.0, 7.67, 49.15], [5.96, 7.67, 49.15], [0.0, 7.05, 48.89], [3.98, 5.01, 48.69], [6.43, 9.39, 47.94], [1.54, 9.4, 47.94], [5.52, 6.64, 47.25], [2.45, 6.63, 47.25], [0.01, 7.77, 46.46], [3.99, 9.8, 46.35], [1.99, 10.42, 46.06], [5.97, 10.42, 46.06], [-0.0, 5.53, 45.76], [3.98, 7.55, 45.66], [6.43, 8.69, 44.86], [1.54, 8.7, 44.86], [5.52, 5.94, 44.18], [2.45, 5.93, 44.18], [0.0, 10.31, 43.38], [3.98, 8.29, 43.27], [1.99, 7.66, 42.98], [5.97, 7.66, 42.98], [0.01, 7.04, 42.69], [3.99, 5.01, 42.58], [6.43, 9.39, 41.79], [1.54, 9.4, 41.79], [5.52, 6.64, 41.1], [2.45, 6.63, 41.1], [0.01, 7.77, 40.3], [3.99, 9.8, 40.2], [1.99, 10.42, 39.91], [5.97, 10.42, 39.91], [-0.0, 5.53, 39.61], [3.98, 7.55, 39.5], [6.43, 8.69, 38.71], [1.54, 8.7, 38.71], [5.52, 5.96, 38.05], [2.45, 5.96, 38.05], [0.0, 10.3, 37.27], [3.98, 8.35, 37.1], [2.01, 7.68, 36.81], [5.96, 7.68, 36.81], [0.0, 7.09, 36.5], [3.98, 5.0, 36.48], [6.36, 9.47, 35.71], [1.61, 9.47, 35.71], [5.45, 6.63, 34.96], [2.52, 6.63, 34.96], [0.0, 7.73, 34.06], [3.98, 10.15, 33.69], [1.87, 10.39, 33.81], [6.09, 10.39, 33.81], [0.0, 5.47, 33.62], [3.98, 7.74, 33.29], [6.15, 8.54, 32.86], [1.82, 8.54, 32.86]], "largest_force_eV_per_A": 0.012}, "run_times": ["structure search with the learned potential PET-MAD and D3 (212 atoms): 729 s on 16 vCPUs (AMD EPYC).", "r²SCAN+rVV10 potentials and edges of a bulk crystal in our DFT code, 2 runs (12 to 20 atoms): 13 s each on 16 vCPUs (AMD EPYC, Intel Xeon).", "HSE06 band edges of a bulk crystal in our DFT code (12 atoms): 47 s on 16 vCPUs (Intel Xeon).", "HSE06 band edges of a bulk crystal in our DFT code (20 atoms): 16 s on 60 vCPUs (AMD EPYC).", "r²SCAN+rVV10 relaxation of a slab in our DFT code, 3 runs (72 to 212 atoms): 79 to 1,671 s each on 16 vCPUs (AMD EPYC, Intel Xeon).", "r²SCAN+rVV10 single point of a slab in our DFT code, 3 runs (72 to 212 atoms): 54 to 491 s each on 16 vCPUs (AMD EPYC)."]}